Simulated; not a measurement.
{"property": "local vibrational modes of a defect", "host": "Hf₀.₅Zr₀.₅O₂ in hafnia's polar orthorhombic form, with Hf and Zr in alternate (001) planes", "formula": "HfZrO4", "defect": "La on a site of Zr paired with an interstitial H", "symbol": "La_Zr–H_i", "charge": "0", "space_group_of_the_host": "Pc", "series": ["Local modes of an interstitial H paired with another defect, in Hf₀.₅Zr₀.₅O₂ in hafnia's polar orthorhombic form, with Hf and Zr in alternate (001) planes", "Local modes of La_Zr–H_i in Hf₀.₅Zr₀.₅O₂ in hafnia's polar orthorhombic form, with Hf and Zr in alternate (001) planes, by charge", "Local modes of La_Zr–H_i(0) across hosts"], "method": "Every value is calculated by DFT, and not measured, in the plane-wave PAW program VASP 6.6.1, and is in the meta-GGA r²SCAN unless it's under another method's name. The cell has 96 sites, on the lattice of r²SCAN in our DFT code, with one mean-value k-point, a cutoff of 500 eV and the PAW files H_GW, Hf_sv_GW, La_GW, O_GW_new and Zr_sv_GW. Each run began with a rough one in PBEsol. The form and spin that it starts from were the lowest at this charge in HSE06, in a search of many sites, shapes and spins in our DFT code, on an earlier build, in which this charge is stable for some Fermi levels. That leaves out states whose carrier spreads into the host's bands. Such a search misses a lower form in about 4% of cases. r²SCAN relaxed that start, and moved the light atom (H#1) by ±0.02 Å along three axes. The other force constants began as the perfect supercell's in r²SCAN, with guessed springs for new bonds. Those that a local mode needs were then calculated, by further moves along it, until at least 95% of it lay along calculated moves. That analysis is by our own code. To compare methods, the screened hybrid HSE06 and the GGAs PBEsol and RPBE were each set to relax the defect in that cell, and to move it there along the highest of those modes, up to three (only the highest of a degenerate set), allowing for a small change in their shape. All keep that one lattice. Each method's own would change its values. A stretch's anharmonic levels solve Schrödinger's equation on r²SCAN's curve along that mode alone. That leaves out its coupling to bends, rotation and the neighbours' own motion, which matters most for H between two atoms or in a strong hydrogen bond. There is no dispersion term, spin–orbit coupling, temperature or zero-point expansion of the lattice.", "lab_check": "For modes of H, r²SCAN passed a check against 43 measured lines, mostly stretches, in Si, Ge, III–V and II–VI compounds and oxides. Taking the anharmonic fundamental where one is given, it was 3.3% off on average and 12% at worst, and its changes between defects in one host were 15% off, with the right sign in all 61 that were over 3%. Ten of those stretches have only a harmonic value, which was 5% too high on average. With the same anharmonic shifts, HSE06 was about 4% off (mostly too high), PBEsol 6% (mostly too low) and RPBE 3%. Over both H and heavier atoms, 45 isotope shifts were 4.6% off. Most of the measured lines were read in abstracts, reviews and tables, and no mode in a gap of the host's bands was among them.", "known_error": "In 95 defects in oxides, nitrides and other crystals with wide gaps, a cell of about twice this size changed local modes by 0.5% on average and 2.6% at most, but for one that relaxed otherwise. A 2×2×2 k-mesh changed those of about 120 defects by 0.2% on average and 3% at most. Harder PAW files at 950 eV changed 115 defects' modes by 0.5% on average and 7% at most. Moving every atom changed three defects' by at most 0.2%. A mode near a band's edge can count as local in one cell and not in another, and one can be missed if it's weakly localised, above all in a gap, or if it lies mostly on a displaced neighbour. Under 1,000 cm⁻¹ HSE06's values, which come from its forces, are now and then rough. ", "definitions": "A local mode here lies outside the perfect crystal's phonon bands (over 1% above their top, or in a gap and 2.5% clear of them), and has at least 30% of its kinetic energy on the light atoms and their neighbours. The defect's other atoms may have modes of their own, which are given apart, and only where they were calculated and lie over 2% above the bands. The point group is that of the atoms within about 3 Å of the defect, to 0.05 Å. Modes that it makes degenerate are given as one, at their mean, since the cell's shape and its k-points can split them, and can lower the point group too. Wavenumbers are harmonic unless they're called anharmonic, and are for each element's commonest isotope. Whether a mode shows in infrared absorption or Raman scattering isn't calculated. A light atom's force constants and own wavenumbers are with every other atom held, along its three principal axes, and aren't lines of a spectrum. Its quartiles are those of the wavenumbers among which its kinetic energy along that axis is shared once all atoms move. Inside the host's bands these are rough, since they rest mostly on the perfect crystal's force constants, and are no sharp lines. A small v is a vacancy.", "structure_in_r²SCAN": {"shape": "One H lies between the sites, with 1 O at 0.97 Å. One La lies on a 7-fold site of Zr, with 8 O at 2.21 to 2.94 Å and 1 H at 2.91 Å. Those two atoms are 2.90 Å apart.", "point_group": "C1", "atoms_Å": {"H#1": "0.000 0.000 0.000", "O#2": "0.699 0.564 -0.371", "Hf#3": "0.395 -0.513 -2.314", "Zr#4": "-0.011 2.430 0.367", "La#5": "2.856 -0.368 0.385", "O#6": "-0.996 -1.341 -0.929"}, "largest_force_left_eV/Å": 0.009}, "electrons_in_r²SCAN": {"net_spin_μB": 0, "least_gap_within_one_spin_at_the_k_point_eV": 4.58, "energies_of_other_net_spins_above_it_unrelaxed_eV": {"2 μB": 4.61}}, "top_of_the_host's_phonon_bands_in_r²SCAN": "784 cm⁻¹, from the force constants of a perfect cell of 144 sites. Those lack the long-range field of the longest longitudinal optical waves, which may lie higher, or in a gap. Without that field a gap among the optical bands can also close, and a mode in it then isn't listed.", "local_modes": [{"r²SCAN_wavenumber_cm⁻¹": 3586, "degeneracy": 1, "lies": "358% above the host's phonon bands", "motion": "It mainly stretches O#2–H#1.", "shares_of_its_kinetic_energy": {"H#1": 0.94, "O#2": 0.06}, "moves_for_a_longest_of_1": {"H#1": "-0.72 -0.57 0.40", "O#2": "0.04 0.04 -0.02"}, "changes_of_bonds_with_those_moves": {"H#1–O#2": 1.06, "H#1–Hf#3": 0.38, "H#1–Zr#4": 0.5, "H#1–La#5": 0.58}, "isotopes_in_r²SCAN": [{"change": "D in place of H at H#1", "wavenumber_cm⁻¹": 2607, "shift_cm⁻¹": -979.8, "ratio_of_H's_to_D's": 1.376}, {"change": "¹⁸O in place of ¹⁶O at O#2", "wavenumber_cm⁻¹": 3575, "shift_cm⁻¹": -11.0}], "anharmonic_in_r²SCAN": {"fundamental_cm⁻¹": 3402, "change_from_the_harmonic_%": -5.2, "first_overtone_cm⁻¹": 6609, "fundamental_with_D_cm⁻¹": 2510, "ratio_of_H's_to_D's": 1.355, "change_in_O#2–H#1_in_Å_and_energy_in_eV": ["-0.253 2.924", "-0.127 0.498", "0.000 0.000", "0.127 0.269", "0.253 0.816", "0.380 1.412", "0.507 1.957"], "notes": ["Of the terms that are left out, the neighbours' giving way to its mean pull would by itself lower it by roughly 1%."]}, "by_method_cm⁻¹": {"r²SCAN": 3586, "HSE06": 3656, "PBEsol": 3361, "RPBE": 3501}, "methods'_range_as_%_of_their_mean": 8.4}, {"r²SCAN_wavenumber_cm⁻¹": 939, "degeneracy": 1, "lies": "20% above the host's phonon bands", "motion": "H#1 moves across its bond to O#2: a bend, or wag.", "shares_of_its_kinetic_energy": {"H#1": 0.91, "O#2": 0.04}, "moves_for_a_longest_of_1": {"H#1": "0.30 -0.77 -0.57", "O#2": "-0.01 0.05 0.03"}, "changes_of_bonds_with_those_moves": {"H#1–Hf#3": -0.76, "H#1–Zr#4": 0.85, "H#1–La#5": -0.32}, "isotopes_in_r²SCAN": [{"change": "D in place of H at H#1", "no_value": "It then mixes with other modes, or no longer counts as local."}, {"change": "¹⁸O in place of ¹⁶O at O#2", "wavenumber_cm⁻¹": 937, "shift_cm⁻¹": -2.1}], "by_method_cm⁻¹": {"r²SCAN": 939, "HSE06": 957, "PBEsol": 907, "RPBE": 908}, "methods'_range_as_%_of_their_mean": 5.4}], "light_atoms_in_r²SCAN": [{"atom": "H#1", "neighbours_Å": {"O#2": 0.972, "Hf#3": 2.403, "Zr#4": 2.457, "La#5": 2.905}, "nearest_N_O_or_F_that_it_faces": "O#6, at 1.91 Å from it and 2.61 Å from O#2, with an angle of 127° at the H", "principal_axes": [{"axis": "-0.71 -0.57 0.40", "force_constant_eV/Å²": 45.1, "own_wavenumber_cm⁻¹": 3487, "quartiles_cm⁻¹": [3590, 3590, 3590]}, {"axis": "-0.30 0.77 0.56", "force_constant_eV/Å²": 3.09, "own_wavenumber_cm⁻¹": 912, "quartiles_cm⁻¹": [940, 940, 940]}, {"axis": "-0.63 0.28 -0.72", "force_constant_eV/Å²": 1.59, "own_wavenumber_cm⁻¹": 654, "quartiles_cm⁻¹": [640, 680, 720]}], "harmonic_zero_point_energy_saved_by_D_meV": 89}], "bonds_by_method_Å": {"H#1–O#2": {"r²SCAN": 0.972, "HSE06": 0.969, "PBEsol": 0.991, "RPBE": 0.978}, "H#1···O#6": {"r²SCAN": 1.911, "HSE06": 1.911, "PBEsol": 1.85, "RPBE": 1.901}}, "host_crystal": {"primitive_cell_Å": ["0.0000 5.0511 0.0000", "-0.0077 0.0000 5.0781", "5.2654 0.0000 -0.0080"], "supercell_matrices": {"96 sites": [[0, 0, 2], [1, 2, 0], [-2, 0, 1]]}}, "run_times": ["r²SCAN relaxation, force constants and local modes, in VASP, in the small cell (97 atoms): 5,082 s on 16 vCPUs (AMD EPYC).", "another method's or cell's relaxation and displacements, in VASP, with no result as it passed its time limit: 43,204 s on 32 vCPUs (AMD EPYC).", "HSE06 relaxation and displacements, in VASP, in the small cell (97 atoms): 5,701 s on 60 vCPUs (Intel Xeon).", "PBEsol relaxation and displacements, in VASP, in the small cell (97 atoms): 2,735 s on 16 vCPUs (AMD EPYC).", "RPBE relaxation and displacements, in VASP, in the small cell (97 atoms): 1,200 s on 16 vCPUs (AMD EPYC).", "r²SCAN single point at another spin, in VASP, in the small cell (97 atoms): 601 s on 16 vCPUs (AMD EPYC)."]}